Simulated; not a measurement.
{"material": "R-3m KErTe₂(10-14) on P-4m2 AlGaAs₂(112) [zincblende (110)]", "family": "junctions of semiconductors and insulators", "design": {"substrate": "AlGaAs2", "film": "KErTe2", "fit": 1}, "method": "One abrupt interface between two stoichiometric slabs in vacuum, at 0 K, with the film strained to the substrate. Indices are on the axes of each space group's standard setting. Each crystal was relaxed beforehand in r²SCAN+rVV10 in VASP. The learned potential PET-MAD ranked its faces and endings, and with D3 chose the arrangement, and but for magnetic metals and some other magnets set the film's thinning and inner displacements and each slab's far face, which DFT holds as they are. r²SCAN+rVV10 in our DFT code (PAW, 480 eV, dipole correction) relaxed up to 6 Å on each side of the interface, and the same atoms of each slab alone, for up to three pairs of endings. The values are those of the pair with the highest work of separation less the cost of its two cuts, which is the potential's less what the bare slabs gain in DFT. Band edges are those of the unstrained bulk crystals in HSE06, plus any spin–orbit shift from r²SCAN in VASP, lined up by the atoms' potentials in each slab's middle, and followed to the interface along any field there.", "check_against_measurements": {"summary": "The valence offsets were compared with published measurements on 103 pairs, whatever face was measured, and the conduction offsets on 40, many of them derived from measured gaps. They were 0.91 and 0.93 eV off (root mean square). Half of the valence offsets were within 0.38 eV, but 19 missed by over 1 eV, and the worst by 3.9 eV. Sorted afterwards, those with a face that is said to be made neutral by a partly filled plane, or with a warning of a field, did no better than predicting no change, and those with a gap of over 6 eV were about 1.2 eV off. The work and the dipole are unchecked. About a fifth of the library was added after this comparison: most of its magnets, ordered alloys and semimetals, every crystal of over 24 atoms, and those with Pr, Nd or a noble gas.", "properties": {"valence offset": {"bar": "missed, with a mean error in a change of 0.92 eV, against a bar of 0.35 and 1.76 for predicting no change", "least_change_taken_as_resolved": "0.95 eV"}, "conduction offset": {"bar": "missed, with a mean error in a change of 0.70 eV, against a bar of 0.35 and 1.42 for predicting no change", "least_change_taken_as_resolved": "0.95 eV"}}}, "known_limit": "Where our DFT code holds a lanthanide's 4f shell in the core, it uses pslibrary's PAW files with an added f projector. That projector was set by agreement with VASP, so a repeat in VASP isn't wholly independent.", "warnings": ["The 4f electrons of Er are held in the core, as for a trivalent atom, by pslibrary's PAW files with an added f projector that was set by agreement with VASP.", "AlGaAs₂ is a small ordered cell, which stands for a crystal whose mixed atoms are usually disordered. Its gap and band edges may differ from a random one's by a few tenths of an eV.", "Nothing tests how far the two crystals would react in time, or whether this interface could be grown. Other faces, endings or oxygen contents can give very different values."], "substrate": {"formula": "AlGaAs2", "space_group": "P-4m2", "lattice_lengths_A": [3.996, 3.996, 5.672], "face": "(112)", "cells_in_the_ending": 1, "outer_planes_before_relaxing": "AlGaAs₂, AlGaAs₂ at 2.0 Å", "on_the_relaxed_bare_face": "each element's outermost atom lies at a depth of 0.0 Å for As, 0.7 Å for Ga and 0.7 Å for Al", "hse06_gap_eV": 1.75, "r2scan_rvv10_gap_without_spin_orbit_coupling_eV": 1.46, "spin_orbit_coupling_included": true, "bare_ionisation_energy_eV": 5.47, "bare_electron_affinity_eV": 3.72}, "film": {"formula": "KErTe2", "space_group": "R-3m", "lattice_lengths_A": [4.428, 4.428, 24.321], "face": "(10-14)", "cells_in_the_ending": 1, "outer_planes_before_relaxing": "KErTe, Te at 0.3 Å", "on_the_relaxed_bare_face": "each element's outermost atom lies at a depth of 0.0 Å for Te, 0.1 Å for K and 0.5 Å for Er", "note": "The lattice lengths are the unstrained crystal's, and the bare levels the strained film's.", "hse06_gap_eV": 1.65, "r2scan_rvv10_gap_without_spin_orbit_coupling_eV": 1.6, "spin_orbit_coupling_included": true, "bare_ionisation_energy_eV": 4.6, "bare_electron_affinity_eV": 2.96}, "fit": "3 cells of KErTe₂(10-14) on 3 of AlGaAs₂(112), with [20-2-1] along [20-1], in 135.7 Å² and 204 atoms; the film is strained by +4.3% and +2.2% in the plane and −0.9% along its normal", "values": {"valence_offset_eV": 0.04, "conduction_offset_eV": -0.06, "work_of_separation_J_per_m2": 0.36, "shortest_distance_across_A": 2.65, "interface_dipole_eV": -0.82, "alignment": "between types I and II, as the two valence edges are nearly level"}, "standard_errors": {}, "definitions": {"valence_offset_eV": "The film's valence edge less the substrate's.", "conduction_offset_eV": "The film's conduction edge less the substrate's.", "work_of_separation_J_per_m2": "The energy to part the interface into two relaxed slabs, with the film still strained.", "shortest_distance_across_A": "The shortest distance between an atom of the substrate and one of the film.", "interface_dipole_eV": "How far joining raises the film's levels against the substrate's, from where a common vacuum level puts them."}, "search": ["the learned potential PET-MAD, with D3's dispersion, relaxed 32 placings, and has a work of separation of 0.33 J/m² for this one", "AlGaAs₂ ends, before relaxing and in one cell of its face, in AlGaAs₂, AlGaAs₂ at 2.0 Å", "KErTe₂ ends, before relaxing and in one cell of its face, in KErTe, Te at 0.3 Å", "AlGaAs₂'s indices are on its ordered cell's axes, and its (112) is the (110) face of its parent zincblende", "the potential has no spin, and was given Y in place of Er"], "other_endings": [], "bonding": "shortest distance across 2.65 Å (Te–As, the film's atom first); contacts within 1.17 times their covalent radii and 0.7 Å of both atoms' shortest: Te–As 0.7 per nm² at 2.65 Å, Te–Al 0.7 per nm² at 2.72 Å, Te–Ga 0.7 per nm² at 2.77 Å, Er–Ga 0.7 per nm² at 2.95 Å, Er–As 2.2 per nm² at 2.96–3.26 Å, K–As 2.2 per nm² at 3.12–3.67 Å, Er–Al 0.7 per nm² at 3.48 Å, K–Al 0.7 per nm² at 3.69 Å, K–Ga 0.7 per nm² at 3.79 Å", "structure": {"cell_A": [[5.651, 8.007, 0.0], [-11.302, 8.007, 0.0], [0.0, 0.0, 53.76]], "symbols": "As Ga Al As As Ga Al As As Ga Al As As Ga Al As As Ga Al As As Ga Al As As Ga Al As As Ga Al As As Ga Al As As Ga Al As As Ga Al As As Ga Al As As Ga Al As As Ga Al As As Ga Al As As Ga Al As As Ga Al As As Ga Al As As Ga Al As As Ga Al As As Ga Al As As Ga Al As As Ga Al As As Ga Al As As Ga Al As As Ga Al As As Ga Al As As Ga Al As As Ga Al As As Ga Al As As Ga Al As As Ga Al As As Ga Al As Te K Er Te Te K Er Te Te K Er Te Te K Er Te Te K Er Te Te K Er Te Te K Er Te Te K Er Te Te K Er Te Te K Er Te Te K Er Te Te K Er Te Te K Er Te Te K Er Te Te K Er Te Te K Er Te Te K Er Te Te K Er Te", "substrate_atoms": 132, "positions_from_the_learned_potential_A": [[-1.61, 9.97, 7.11], [-6.07, 11.96, 7.8], [5.23, 7.97, 7.79], [-7.23, 5.96, 7.12], [-9.88, 7.96, 9.36], [-2.81, 9.96, 9.27], [-2.81, 13.97, 9.25], [-4.23, 11.97, 9.37], [-7.1, 5.95, 11.32], [-5.67, 15.96, 11.37], [-5.66, 11.97, 11.37], [-1.43, 9.97, 11.34], [-4.24, 11.96, 13.35], [-2.83, 13.96, 13.35], [-2.83, 9.96, 13.35], [-9.89, 7.96, 13.35], [-1.41, 9.96, 15.35], [-5.65, 11.97, 15.35], [-5.65, 15.97, 15.35], [-7.06, 5.96, 15.35], [-9.89, 7.97, 17.35], [-2.83, 9.97, 17.35], [-2.83, 13.97, 17.35], [-4.24, 11.98, 17.35], [-7.06, 5.97, 19.35], [-5.65, 15.98, 19.35], [-5.65, 11.98, 19.35], [-1.41, 9.98, 19.36], [-4.24, 11.99, 21.35], [-2.83, 13.99, 21.36], [-2.83, 9.99, 21.36], [-9.89, 7.99, 21.36], [-1.41, 9.98, 23.33], [-5.65, 11.98, 23.34], [-5.62, 15.99, 23.4], [-7.13, 6.0, 23.43], [-9.95, 7.99, 25.51], [-2.81, 9.94, 25.34], [-2.9, 13.99, 25.46], [-4.25, 11.95, 25.39], [-6.9, 5.98, 27.33], [-5.3, 8.03, 27.58], [-6.13, 11.97, 26.92], [-1.59, 9.9, 27.46], [-7.26, 9.97, 7.11], [-0.42, 3.95, 7.8], [-0.42, 7.97, 7.79], [4.07, 5.96, 7.12], [1.42, 7.96, 9.36], [-8.46, 9.96, 9.27], [2.84, 5.96, 9.25], [1.42, 3.96, 9.37], [-7.1, 13.96, 11.32], [-0.02, 7.95, 11.37], [-0.01, 3.96, 11.37], [-7.08, 9.97, 11.34], [1.41, 3.95, 13.35], [2.83, 5.95, 13.35], [-8.48, 9.96, 13.35], [1.41, 7.96, 13.35], [-7.06, 9.96, 15.35], [0.0, 3.96, 15.35], [-0.0, 7.96, 15.35], [-7.06, 13.97, 15.35], [1.41, 7.97, 17.35], [-8.48, 9.97, 17.35], [2.83, 5.97, 17.35], [1.41, 3.97, 17.35], [-7.06, 13.98, 19.35], [-0.0, 7.98, 19.35], [0.0, 3.97, 19.35], [-7.06, 9.98, 19.36], [1.41, 3.98, 21.35], [2.83, 5.98, 21.36], [-8.48, 9.99, 21.36], [1.41, 7.99, 21.36], [-7.05, 9.95, 23.35], [-0.0, 3.97, 23.31], [-0.01, 7.98, 23.32], [-7.05, 14.0, 23.35], [1.45, 7.99, 25.32], [-8.4, 9.87, 25.4], [2.89, 6.0, 25.38], [1.57, 3.94, 25.22], [4.03, 6.02, 27.52], [5.35, 8.1, 27.39], [-0.3, 3.92, 26.65], [-7.14, 9.86, 27.47], [-1.61, 1.96, 7.11], [-0.42, 11.96, 7.8], [-6.07, 7.97, 7.79], [-1.58, 5.96, 7.12], [-4.23, 7.96, 9.36], [2.84, 9.96, 9.27], [-2.81, 5.96, 9.25], [-4.23, 3.96, 9.37], [-1.45, 5.95, 11.32], [-5.67, 7.95, 11.37], [-0.01, 11.97, 11.37], [-1.43, 1.96, 11.34], [-4.24, 3.95, 13.35], [-2.83, 5.95, 13.35], [2.83, 9.96, 13.35], [-4.24, 7.96, 13.35], [-1.41, 1.96, 15.35], [0.0, 11.97, 15.35], [-5.65, 7.96, 15.35], [-1.41, 5.96, 15.35], [-4.24, 7.97, 17.35], [2.83, 9.97, 17.35], [-2.83, 5.97, 17.35], [-4.24, 3.97, 17.35], [-1.41, 5.97, 19.35], [-5.65, 7.98, 19.35], [0.0, 11.98, 19.35], [-1.41, 1.97, 19.36], [-4.24, 3.98, 21.35], [-2.83, 5.98, 21.36], [2.83, 9.99, 21.36], [-4.24, 7.99, 21.36], [-1.41, 1.96, 23.35], [-0.05, 12.01, 23.33], [-5.65, 7.96, 23.35], [-1.42, 5.97, 23.37], [-4.23, 7.97, 25.33], [-2.87, 2.08, 25.32], [-2.86, 5.96, 25.35], [-4.33, 4.02, 25.36], [-1.47, 5.85, 27.41], [-0.41, 7.94, 26.84], [-0.04, 11.8, 27.39], [-1.66, 2.13, 27.45], [-7.0, 11.66, 46.65], [-3.49, 12.64, 46.54], [-6.25, 8.73, 46.17], [-5.61, 5.63, 46.3], [-6.33, 8.62, 43.22], [-2.84, 9.57, 43.22], [-5.69, 5.52, 43.22], [-3.14, 13.14, 43.07], [-9.43, 8.21, 40.11], [-5.97, 9.16, 39.95], [-3.14, 13.17, 39.95], [-2.5, 10.12, 39.79], [-3.11, 13.17, 36.9], [-5.29, 6.12, 36.74], [-2.46, 10.12, 36.74], [-5.59, 9.74, 36.58], [-6.27, 12.85, 33.67], [-2.74, 13.74, 33.47], [-5.57, 9.76, 33.56], [-4.95, 6.68, 33.35], [-5.37, 9.95, 30.6], [-5.85, 13.34, 30.34], [-8.4, 9.57, 30.17], [-7.88, 6.38, 29.75], [-3.23, 8.99, 46.65], [0.27, 9.97, 46.54], [-2.48, 6.06, 46.17], [-1.85, 2.96, 46.3], [-2.56, 5.95, 43.22], [0.93, 6.9, 43.22], [-1.93, 2.85, 43.22], [0.63, 10.48, 43.07], [-5.67, 5.54, 40.11], [-2.2, 6.49, 39.95], [0.63, 10.5, 39.95], [1.27, 7.45, 39.79], [0.66, 10.5, 36.9], [-1.52, 3.45, 36.74], [1.3, 7.46, 36.74], [-1.82, 7.07, 36.58], [-2.43, 10.15, 33.71], [1.01, 11.06, 33.4], [-1.8, 7.03, 33.54], [-1.23, 3.93, 33.18], [-1.7, 7.17, 30.58], [-2.08, 10.74, 30.44], [-4.73, 6.92, 30.3], [-4.39, 3.83, 29.79], [0.53, 6.32, 46.65], [4.04, 7.3, 46.54], [1.29, 3.39, 46.17], [-9.38, 8.3, 46.3], [1.21, 3.28, 43.22], [-6.61, 12.24, 43.22], [-9.46, 8.19, 43.22], [4.4, 7.81, 43.07], [-1.9, 2.87, 40.11], [1.57, 3.83, 39.95], [4.39, 7.83, 39.95], [-6.27, 12.79, 39.79], [4.43, 7.83, 36.9], [-9.06, 8.79, 36.74], [-6.23, 12.79, 36.74], [1.94, 4.4, 36.58], [1.32, 7.46, 33.61], [4.8, 8.39, 33.46], [1.89, 4.39, 33.44], [-8.65, 9.33, 33.28], [1.84, 4.43, 30.35], [1.91, 7.93, 29.86], [-1.24, 4.08, 30.0], [-0.02, 0.76, 30.07]], "relaxed_positions_A": [[-1.61, 9.97, 7.11], [-6.07, 11.96, 7.8], [5.23, 7.97, 7.79], [-7.23, 5.96, 7.12], [-9.88, 7.96, 9.36], [-2.81, 9.96, 9.27], [-2.81, 13.97, 9.25], [-4.23, 11.97, 9.37], [-7.1, 5.95, 11.32], [-5.67, 15.96, 11.37], [-5.66, 11.97, 11.37], [-1.43, 9.97, 11.34], [-4.24, 11.96, 13.35], [-2.83, 13.96, 13.35], [-2.83, 9.96, 13.35], [-9.89, 7.96, 13.35], [-1.41, 9.96, 15.35], [-5.65, 11.97, 15.35], [-5.65, 15.97, 15.35], [-7.06, 5.96, 15.35], [-9.89, 7.97, 17.35], [-2.83, 9.97, 17.35], [-2.83, 13.97, 17.35], [-4.24, 11.98, 17.35], [-7.06, 5.97, 19.35], [-5.65, 15.98, 19.35], [-5.65, 11.98, 19.35], [-1.41, 9.98, 19.36], [-4.24, 11.99, 21.35], [-2.83, 13.99, 21.36], [-2.83, 9.99, 21.36], [-9.89, 7.99, 21.36], [-1.42, 9.99, 23.34], [-5.66, 11.97, 23.35], [-5.62, 15.99, 23.4], [-7.13, 6.0, 23.42], [-9.95, 7.99, 25.51], [-2.81, 9.95, 25.35], [-2.9, 13.98, 25.47], [-4.27, 11.95, 25.39], [-6.88, 5.99, 27.3], [-5.28, 8.03, 27.63], [-6.14, 11.96, 26.94], [-1.57, 9.93, 27.47], [-7.26, 9.97, 7.11], [-0.42, 3.95, 7.8], [-0.42, 7.97, 7.79], [4.07, 5.96, 7.12], [1.42, 7.96, 9.36], [-8.46, 9.96, 9.27], [2.84, 5.96, 9.25], [1.42, 3.96, 9.37], [-7.1, 13.96, 11.32], [-0.02, 7.95, 11.37], [-0.01, 3.96, 11.37], [-7.08, 9.97, 11.34], [1.41, 3.95, 13.35], [2.83, 5.95, 13.35], [-8.48, 9.96, 13.35], [1.41, 7.96, 13.35], [-7.06, 9.96, 15.35], [0.0, 3.96, 15.35], [0.0, 7.96, 15.35], [-7.06, 13.97, 15.35], [1.41, 7.97, 17.35], [-8.48, 9.97, 17.35], [2.83, 5.97, 17.35], [1.41, 3.97, 17.35], [-7.06, 13.98, 19.35], [0.0, 7.98, 19.35], [0.0, 3.97, 19.35], [-7.06, 9.98, 19.36], [1.41, 3.98, 21.35], [2.83, 5.98, 21.36], [-8.48, 9.99, 21.36], [1.41, 7.99, 21.36], [-7.05, 9.95, 23.35], [0.0, 3.97, 23.32], [-0.01, 7.99, 23.34], [-7.05, 14.0, 23.35], [1.46, 8.01, 25.34], [-8.38, 9.86, 25.42], [2.88, 6.0, 25.39], [1.58, 3.93, 25.22], [4.05, 6.03, 27.52], [5.38, 8.11, 27.4], [-0.28, 3.93, 26.66], [-7.13, 9.86, 27.5], [-1.61, 1.96, 7.11], [-0.42, 11.96, 7.8], [-6.07, 7.97, 7.79], [-1.58, 5.96, 7.12], [-4.23, 7.96, 9.36], [2.84, 9.96, 9.27], [-2.81, 5.96, 9.25], [-4.23, 3.96, 9.37], [-1.45, 5.95, 11.32], [-5.67, 7.95, 11.37], [-0.01, 11.97, 11.37], [-1.43, 1.96, 11.34], [-4.24, 3.95, 13.35], [-2.83, 5.95, 13.35], [2.83, 9.96, 13.35], [-4.24, 7.96, 13.35], [-1.41, 1.96, 15.35], [0.0, 11.97, 15.35], [-5.65, 7.96, 15.35], [-1.41, 5.96, 15.35], [-4.24, 7.97, 17.35], [2.83, 9.97, 17.35], [-2.83, 5.97, 17.35], [-4.24, 3.97, 17.35], [-1.41, 5.97, 19.35], [-5.65, 7.98, 19.35], [0.0, 11.98, 19.35], [-1.41, 1.97, 19.36], [-4.24, 3.98, 21.35], [-2.83, 5.98, 21.36], [2.83, 9.99, 21.36], [-4.24, 7.99, 21.36], [-1.41, 1.97, 23.36], [-0.05, 12.02, 23.33], [-5.63, 7.96, 23.37], [-1.41, 5.97, 23.36], [-4.22, 7.97, 25.35], [-2.86, 2.1, 25.34], [-2.85, 5.96, 25.36], [-4.32, 4.02, 25.35], [-1.47, 5.85, 27.42], [-0.41, 7.95, 26.88], [-0.02, 11.83, 27.39], [-1.63, 2.14, 27.46], [-7.06, 11.6, 46.59], [-3.55, 12.58, 46.48], [-6.31, 8.66, 46.12], [-5.67, 5.57, 46.25], [-6.38, 8.56, 43.17], [-2.9, 9.51, 43.17], [-5.75, 5.45, 43.17], [-3.19, 13.08, 43.01], [-9.49, 8.15, 40.06], [-6.02, 9.1, 39.9], [-3.2, 13.11, 39.9], [-2.56, 10.05, 39.74], [-3.16, 13.11, 36.84], [-5.35, 6.06, 36.69], [-2.52, 10.06, 36.69], [-5.65, 9.68, 36.53], [-6.32, 12.79, 33.66], [-2.78, 13.72, 33.43], [-5.59, 9.73, 33.54], [-4.96, 6.68, 33.32], [-5.38, 9.96, 30.61], [-5.87, 13.33, 30.36], [-8.4, 9.59, 30.17], [-7.86, 6.42, 29.72], [-3.29, 8.93, 46.59], [0.22, 9.91, 46.48], [-2.54, 5.99, 46.12], [-1.9, 2.9, 46.25], [-2.61, 5.89, 43.17], [0.87, 6.84, 43.17], [-1.98, 2.78, 43.17], [0.57, 10.41, 43.01], [-5.72, 5.48, 40.06], [-2.26, 6.43, 39.9], [0.57, 10.44, 39.9], [1.21, 7.39, 39.74], [0.6, 10.44, 36.84], [-1.58, 3.39, 36.69], [1.25, 7.39, 36.69], [-1.88, 7.01, 36.53], [-2.47, 10.1, 33.7], [0.98, 11.02, 33.38], [-1.82, 7.01, 33.52], [-1.24, 3.93, 33.12], [-1.71, 7.18, 30.58], [-2.08, 10.75, 30.44], [-4.72, 6.97, 30.32], [-4.37, 3.89, 29.78], [0.48, 6.26, 46.59], [3.98, 7.24, 46.48], [1.23, 3.33, 46.12], [-9.44, 8.23, 46.25], [1.15, 3.22, 43.17], [-6.66, 12.17, 43.17], [-9.52, 8.12, 43.17], [4.34, 7.74, 43.01], [-1.96, 2.81, 40.06], [1.51, 3.76, 39.9], [4.34, 7.77, 39.9], [-6.32, 12.72, 39.74], [4.37, 7.77, 36.84], [-9.11, 8.73, 36.69], [-6.29, 12.73, 36.69], [1.89, 4.34, 36.53], [1.28, 7.4, 33.6], [4.78, 8.37, 33.44], [1.88, 4.37, 33.42], [-8.64, 9.33, 33.23], [1.81, 4.42, 30.31], [1.95, 7.95, 29.85], [-1.25, 4.14, 30.0], [0.02, 0.74, 30.07]], "largest_force_eV_per_A": 0.018}, "notes_on_the_results": {"warnings": ["In the slab of KErTe₂, the elements' potentials have shifted from the bulk's by amounts that differ by 0.33 eV, and their mean places its edges."]}, "run_times": ["structure search with the learned potential PET-MAD and D3 (204 atoms): 515 s on 16 vCPUs (AMD EPYC).", "r²SCAN+rVV10 potentials and edges of a bulk crystal in our DFT code, 2 runs (4 atoms): 7 s each on 16 vCPUs (AMD EPYC, Intel Xeon).", "HSE06 band edges of a bulk crystal in our DFT code (4 atoms): 9 s on 16 vCPUs (AMD EPYC).", "HSE06 band edges of a bulk crystal in our DFT code (4 atoms): 27 s on 16 vCPUs (AMD EPYC).", "r²SCAN+rVV10 relaxation of a slab in our DFT code, 3 runs (72 to 204 atoms): 114 to 920 s each on 16 vCPUs (AMD EPYC).", "r²SCAN+rVV10 single point of a slab in our DFT code, 3 runs (72 to 204 atoms): 36 to 362 s each on 16 vCPUs (AMD EPYC)."]}